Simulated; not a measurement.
{"material": "R-3m Sb₂Te₃(0001) on I4/mcm TlInTe₂(100)", "family": "junctions of semiconductors and insulators", "design": {"substrate": "TlInTe2", "film": "Sb2Te3", "fit": 1}, "method": "One abrupt interface between two stoichiometric slabs in vacuum, at 0 K, with the film strained to the substrate. Indices are on the axes of each space group's standard setting. Each crystal was relaxed beforehand in r²SCAN+rVV10 in VASP. The learned potential PET-MAD ranked its faces and endings, and with D3 chose the arrangement, and but for magnetic metals and some other magnets set the film's thinning and inner displacements and each slab's far face, which DFT holds as they are. r²SCAN+rVV10 in our DFT code (PAW, 480 eV, dipole correction) relaxed up to 6 Å on each side of the interface, and the same atoms of each slab alone, for up to three pairs of endings. The values are those of the pair with the highest work of separation less the cost of its two cuts, which is the potential's less what the bare slabs gain in DFT. Band edges are those of the unstrained bulk crystals in HSE06, plus any spin–orbit shift, lined up by the atoms' potentials in each slab's middle, and followed to the interface along any field there. The spin–orbit shifts of TlInTe₂ and Sb₂Te₃ are HSE06's own, on that build. They're how far the whole zone's edges move, against the mean potential, when the coupling is turned on.", "check_against_measurements": {"summary": "The valence offsets were compared with published measurements on 103 pairs, whatever face was measured, and the conduction offsets on 40, many of them derived from measured gaps. They were 0.91 and 0.93 eV off (root mean square). Half of the valence offsets were within 0.38 eV, but 19 missed by over 1 eV, and the worst by 3.9 eV. Sorted afterwards, those with a face that is said to be made neutral by a partly filled plane, or with a warning of a field, did no better than predicting no change, and those with a gap of over 6 eV were about 1.2 eV off. The work and the dipole are unchecked. About a fifth of the library was added after this comparison: most of its magnets, ordered alloys and semimetals, every crystal of over 24 atoms, and those with Pr, Nd or a noble gas.", "properties": {"valence offset": {"bar": "missed, with a mean error in a change of 0.92 eV, against a bar of 0.35 and 1.76 for predicting no change", "least_change_taken_as_resolved": "0.95 eV"}, "conduction offset": {"bar": "missed, with a mean error in a change of 0.70 eV, against a bar of 0.35 and 1.42 for predicting no change", "least_change_taken_as_resolved": "0.95 eV"}}}, "known_limit": "Our DFT code often warns that a k-mesh, which is shifted off Γ, lacks the crystal's symmetry. For 107 bulk crystals with that warning, the HSE06 gaps were within 0.1 eV of VASP's. Its effect on the slabs is untested.", "warnings": ["Nothing tests how far the two crystals would react in time, or whether this interface could be grown. Other faces, endings or oxygen contents can give very different values."], "caution": "Some of these results are doubtful; see the notes after them.", "substrate": {"formula": "TlInTe2", "space_group": "I4/mcm", "lattice_lengths_A": [8.534, 8.534, 7.23], "face": "(100)", "cells_in_the_ending": 1, "outer_planes_before_relaxing": "Te₂, Tl₂In₂ at 1.5 Å", "on_the_relaxed_bare_face": "each element's outermost atom lies at a depth of 0.0 Å for Te, 1.5 Å for In and 1.7 Å for Tl", "hse06_gap_eV": 0.84, "r2scan_rvv10_gap_without_spin_orbit_coupling_eV": 0.71, "spin_orbit_coupling_included": true, "bare_ionisation_energy_eV": 5.49, "bare_electron_affinity_eV": 4.65}, "film": {"formula": "Sb2Te3", "space_group": "R-3m", "lattice_lengths_A": [4.282, 4.282, 31.137], "face": "(0001)", "cells_in_the_ending": 1, "outer_planes_before_relaxing": "Te, Sb at 1.7 Å", "on_the_relaxed_bare_face": "each element's outermost atom lies at a depth of 0.0 Å for Te and 1.7 Å for Sb", "note": "The lattice lengths are the unstrained crystal's, and the bare levels the strained film's.", "hse06_gap_eV": null, "r2scan_rvv10_gap_without_spin_orbit_coupling_eV": 0.32, "spin_orbit_coupling_included": true, "bare_ionisation_energy_eV": null, "bare_electron_affinity_eV": null}, "fit": "4 cells of Sb₂Te₃(0001) on 1 of TlInTe₂(100), with [10-10] along [001], in 61.7 Å² and 108 atoms; the film is strained by −0.4% and −2.5% in the plane and +1.6% along its normal", "values": {"valence_offset_eV": null, "conduction_offset_eV": null, "work_of_separation_J_per_m2": 0.23, "shortest_distance_across_A": 3.72, "interface_dipole_eV": 0.02, "alignment": null}, "standard_errors": {"valence_offset_eV": null, "conduction_offset_eV": null, "interface_dipole_eV": 0.2}, "definitions": {"valence_offset_eV": "The film's valence edge less the substrate's.", "conduction_offset_eV": "The film's conduction edge less the substrate's.", "work_of_separation_J_per_m2": "The energy to part the interface into two relaxed slabs, with the film still strained.", "shortest_distance_across_A": "The shortest distance between an atom of the substrate and one of the film.", "interface_dipole_eV": "How far joining raises the film's levels against the substrate's, from where a common vacuum level puts them.", "standard_errors": "Rough allowances for tied endings, a field in a slab, charge in r²SCAN's bands or a semimetal's gap on the k-mesh. They aren't statistical, and leave out the method's own error."}, "search": ["the learned potential PET-MAD, with D3's dispersion, relaxed 32 placings, and has a work of separation of 0.23 J/m² for this one", "TlInTe₂ ends, before relaxing and in one cell of its face, in Te₂, Tl₂In₂ at 1.5 Å", "Sb₂Te₃ ends, before relaxing and in one cell of its face, in Te, Sb at 1.7 Å"], "other_endings": [], "bonding": "shortest distance across 3.72 Å (Te–Te, the film's atom first); contacts within 1.17 times their covalent radii and 0.7 Å of both atoms' shortest: none", "structure": {"cell_A": [[7.23, 0.0, 0.0], [0.0, 8.534, 0.0], [0.0, 0.0, 69.12]], "symbols": "Te Te Tl Tl In In Te Te Te Te Tl Tl In In Te Te Te Te Tl Tl In In Te Te Te Te Tl Tl In In Te Te Te Te Tl Tl In In Te Te Te Te Tl Tl In In Te Te Te Sb Te Sb Te Te Sb Te Sb Te Te Sb Te Sb Te Te Sb Te Sb Te Te Sb Te Sb Te Te Sb Te Sb Te Te Sb Te Sb Te Te Sb Te Sb Te Te Sb Te Sb Te Te Sb Te Sb Te Te Sb Te Sb Te Te Sb Te Sb Te", "substrate_atoms": 48, "positions_from_the_learned_potential_A": [[3.61, 6.98, 6.56], [7.22, 1.57, 6.55], [1.81, 4.28, 8.28], [5.42, 4.25, 8.27], [1.8, 0.01, 8.02], [5.42, 0.0, 8.02], [3.61, 1.52, 9.62], [7.23, 7.03, 9.62], [7.23, 2.72, 10.9], [3.62, 5.81, 10.9], [5.42, 0.0, 12.43], [1.81, 0.0, 12.43], [5.42, 4.27, 12.43], [1.81, 4.27, 12.43], [0.0, 5.81, 13.97], [3.62, 2.73, 13.97], [3.62, 7.0, 15.16], [0.0, 1.54, 15.16], [1.81, 4.27, 16.69], [5.42, 4.27, 16.69], [1.81, 8.53, 16.69], [5.42, 0.0, 16.69], [3.62, 1.54, 18.23], [0.0, 7.0, 18.23], [7.23, 2.73, 19.42], [3.62, 5.81, 19.42], [5.42, 0.0, 20.96], [1.81, 0.0, 20.96], [5.42, 4.27, 20.96], [1.81, 4.27, 20.96], [0.0, 5.81, 22.5], [3.62, 2.73, 22.5], [3.62, 7.0, 23.69], [0.0, 1.54, 23.69], [1.81, 4.27, 25.23], [5.42, 4.27, 25.23], [1.81, 8.53, 25.23], [5.42, 0.0, 25.23], [3.62, 1.54, 26.78], [0.0, 7.0, 26.78], [0.02, 2.72, 28.02], [3.63, 5.82, 28.0], [5.46, 8.51, 29.44], [1.86, 0.02, 29.48], [5.44, 4.29, 29.55], [1.83, 4.27, 29.57], [0.03, 5.82, 31.05], [3.66, 2.74, 31.05], [3.58, 3.27, 62.57], [4.77, 5.4, 60.85], [5.94, 3.27, 58.85], [7.13, 5.4, 56.85], [4.7, 5.4, 55.12], [5.95, 3.27, 52.04], [3.53, 3.26, 50.31], [4.72, 5.4, 48.31], [5.92, 3.26, 46.31], [7.11, 5.4, 44.58], [4.74, 5.4, 41.5], [5.94, 3.26, 39.77], [3.51, 3.28, 37.8], [4.68, 5.41, 35.78], [5.9, 3.26, 34.06], [3.58, 7.53, 62.57], [4.77, 1.13, 60.85], [5.94, 7.53, 58.85], [7.13, 1.13, 56.85], [4.7, 1.13, 55.12], [5.95, 7.53, 52.04], [3.53, 7.53, 50.31], [4.72, 1.13, 48.31], [5.92, 7.53, 46.31], [7.11, 1.13, 44.58], [4.74, 1.13, 41.5], [5.94, 7.53, 39.77], [3.49, 7.53, 37.77], [4.68, 1.14, 35.76], [5.84, 7.58, 34.05], [7.19, 5.4, 62.57], [1.15, 7.53, 60.85], [2.33, 5.4, 58.85], [3.51, 7.53, 56.85], [1.09, 7.53, 55.12], [2.33, 5.4, 52.04], [7.15, 5.4, 50.31], [1.11, 7.53, 48.31], [2.31, 5.4, 46.31], [3.5, 7.53, 44.58], [1.13, 7.53, 41.5], [2.33, 5.4, 39.77], [7.13, 5.38, 37.8], [1.08, 7.52, 35.77], [2.3, 5.4, 34.05], [7.19, 1.13, 62.57], [1.15, 3.27, 60.85], [2.33, 1.13, 58.85], [3.51, 3.26, 56.85], [1.09, 3.27, 55.12], [2.33, 1.13, 52.04], [7.15, 1.13, 50.31], [1.11, 3.27, 48.31], [2.31, 1.13, 46.31], [3.5, 3.27, 44.58], [1.13, 3.27, 41.5], [2.33, 1.13, 39.77], [7.11, 1.13, 37.76], [1.06, 3.27, 35.78], [2.21, 1.08, 34.05]], "relaxed_positions_A": [[3.61, 6.98, 6.56], [7.22, 1.57, 6.55], [1.81, 4.28, 8.28], [5.42, 4.25, 8.27], [1.8, 0.01, 8.02], [5.42, 0.0, 8.02], [3.61, 1.52, 9.62], [7.23, 7.03, 9.62], [7.23, 2.72, 10.9], [3.62, 5.81, 10.9], [5.42, 0.0, 12.43], [1.81, 0.0, 12.43], [5.42, 4.27, 12.43], [1.81, 4.27, 12.43], [0.0, 5.81, 13.97], [3.62, 2.73, 13.97], [3.62, 7.0, 15.16], [0.0, 1.54, 15.16], [1.81, 4.27, 16.69], [5.42, 4.27, 16.69], [1.81, 8.53, 16.69], [5.42, 0.0, 16.69], [3.62, 1.54, 18.23], [0.0, 7.0, 18.23], [7.23, 2.73, 19.42], [3.62, 5.81, 19.42], [5.42, 0.0, 20.96], [1.81, 0.0, 20.96], [5.42, 4.27, 20.96], [1.81, 4.27, 20.96], [0.0, 5.81, 22.5], [3.62, 2.73, 22.5], [3.62, 7.0, 23.69], [0.0, 1.54, 23.69], [1.81, 4.27, 25.23], [5.42, 4.27, 25.23], [1.81, 8.53, 25.23], [5.42, 0.0, 25.23], [3.62, 1.52, 26.79], [0.0, 7.02, 26.79], [0.01, 2.71, 27.98], [3.62, 5.84, 27.97], [5.47, 8.51, 29.37], [1.86, 0.04, 29.36], [5.43, 4.29, 29.55], [1.82, 4.28, 29.55], [0.02, 5.86, 31.0], [3.64, 2.71, 31.0], [3.6, 3.26, 62.58], [4.79, 5.39, 60.86], [5.96, 3.26, 58.86], [7.15, 5.39, 56.86], [4.72, 5.39, 55.14], [5.97, 3.26, 52.05], [3.55, 3.26, 50.33], [4.74, 5.39, 48.32], [5.94, 3.26, 46.32], [7.13, 5.39, 44.59], [4.76, 5.39, 41.51], [5.96, 3.26, 39.78], [3.52, 3.28, 37.79], [4.67, 5.4, 35.76], [5.91, 3.26, 34.03], [3.6, 7.53, 62.58], [4.79, 1.13, 60.86], [5.96, 7.53, 58.86], [7.15, 1.13, 56.86], [4.72, 1.13, 55.14], [5.97, 7.53, 52.05], [3.55, 7.53, 50.33], [4.74, 1.13, 48.32], [5.94, 7.53, 46.32], [7.13, 1.13, 44.59], [4.76, 1.13, 41.51], [5.96, 7.53, 39.78], [3.5, 7.53, 37.75], [4.68, 1.14, 35.74], [5.84, 7.57, 34.02], [7.21, 5.39, 62.58], [1.17, 7.53, 60.86], [2.35, 5.4, 58.86], [3.53, 7.53, 56.86], [1.11, 7.53, 55.14], [2.35, 5.39, 52.05], [7.17, 5.39, 50.33], [1.13, 7.53, 48.32], [2.33, 5.39, 46.32], [3.52, 7.53, 44.59], [1.15, 7.53, 41.51], [2.35, 5.39, 39.78], [7.13, 5.38, 37.79], [1.07, 7.52, 35.74], [2.29, 5.39, 34.03], [7.21, 1.13, 62.58], [1.17, 3.26, 60.86], [2.35, 1.13, 58.86], [3.53, 3.26, 56.86], [1.11, 3.26, 55.14], [2.35, 1.13, 52.05], [7.17, 1.13, 50.33], [1.13, 3.26, 48.32], [2.33, 1.13, 46.32], [3.52, 3.26, 44.59], [1.15, 3.26, 41.51], [2.35, 1.13, 39.78], [7.12, 1.13, 37.75], [1.05, 3.26, 35.77], [2.22, 1.09, 34.03]], "largest_force_eV_per_A": 0.068}, "notes_on_the_results": {"warnings": ["Over the whole zone, and with spin–orbit coupling, HSE06 leaves Sb₂Te₃ next to no gap, so it has no band edges to line up.", "The comparison with measurements had no search of the whole zone, and took every spin–orbit shift from r²SCAN, so it doesn't test how the edges of TlInTe₂ are found here."], "why_null": "Values of hse06_gap_eV, bare_ionisation_energy_eV, bare_electron_affinity_eV, valence_offset_eV, conduction_offset_eV and alignment that aren't known to be sound are left out."}, "run_times": ["structure search with the learned potential PET-MAD and D3 (108 atoms): 173 s on 16 vCPUs (AMD EPYC).", "r²SCAN+rVV10 potentials and edges of a bulk crystal in our DFT code, 2 runs (5 to 8 atoms): 5 to 8 s each on 16 vCPUs (AMD EPYC, Intel Xeon).", "HSE06 band edges of a bulk crystal in our DFT code, 2 runs (5 to 8 atoms): 10 to 12 s each on 16 vCPUs (AMD EPYC).", "r²SCAN+rVV10 relaxation of a slab in our DFT code, 3 runs (48 to 108 atoms): 40 to 201 s each on 16 vCPUs (AMD EPYC, Intel Xeon).", "r²SCAN+rVV10 single point of a slab in our DFT code, 3 runs (48 to 108 atoms): 64 to 357 s each on 16 vCPUs (AMD EPYC, Intel Xeon).", "HSE06 band edges of TlInTe₂, at listed points and over the zone, in our DFT code (8 atoms): 14 s on 16 vCPUs (Intel Xeon).", "HSE06 band edges of TlInTe₂ over the zone, without and with spin–orbit coupling, each started from r²SCAN, in our DFT code (8 atoms): 104 s on 16 vCPUs (Intel Xeon).", "HSE06 band edges of Sb₂Te₃, at listed points and over the zone, in our DFT code (5 atoms): 10 s on 16 vCPUs (AMD EPYC).", "HSE06 band edges of Sb₂Te₃ over the zone, without and with spin–orbit coupling, each started from r²SCAN, in our DFT code (5 atoms): 398 s on 16 vCPUs (Intel Xeon)."]}